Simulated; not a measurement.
{"formula": "Bi3NbO7", "space_group": "P-1", "property": "infrared spectrum", "method": {"name": "r²SCAN, from the harmonic vibrations at Γ and the Born charges", "program": "dft", "known_error": "In our tests of r²SCAN on 200 measured infrared and Raman lines of 41 crystals, half of the frequencies were within 1.6% and nine in ten within 7%, soft ones worst, but no intensity was compared with a measurement."}, "notes": ["By symmetry, the optical modes are 30Ag, seen in Raman spectra alone; and 33Au, seen in infrared spectra alone.", "Only a few kinds of bond are examined in naming a mode's motion, so it may also stretch others.", "The lines are at their harmonic, transverse frequencies, and a negative one is imaginary. Stability away from Γ wasn't calculated. Intensities are areas, averaged over directions and for a mole of the formula as it's written. A relative one has the largest as 100, and is null where symmetry forbids the line. Only the main shares of the kinetic energy are given.", "The values leave out spin–orbit coupling.", "The remaining notes are on the crystal's structure and ground state.", "With spin–orbit coupling a gap in r²SCAN is usually too narrow, so it needn't be nearer the real one than the gap without."], "caution": "Some of these results are doubtful; see the notes after them.", "values": {"infrared_active_lines": 33, "strongest_line_cm-1": null, "as_calculated_for_the_unstable_structure": {"strongest_line_cm-1": null, "its_intensity_km_per_mol": null, "total_intensity_km_per_mol": 18576, "highest_polar_longitudinal_frequency_cm-1": 708, "lines": [{"frequency_cm-1": -79, "symmetry": "Au", "relative_intensity": 100, "raman_active": false, "kinetic_energy": "Nb 65%, O 29%"}, {"frequency_cm-1": 29, "symmetry": "Au", "relative_intensity": 14, "raman_active": false, "kinetic_energy": "Bi 80%, O 16%"}, {"frequency_cm-1": 43, "symmetry": "Au", "relative_intensity": 1, "raman_active": false, "kinetic_energy": "Bi 67%, O 19%"}, {"frequency_cm-1": 57, "symmetry": "Au", "relative_intensity": 4, "raman_active": false, "kinetic_energy": "Bi 85%"}, {"frequency_cm-1": 58, "symmetry": "Ag", "relative_intensity": null, "raman_active": true, "kinetic_energy": "Bi 96%"}, {"frequency_cm-1": 61, "symmetry": "Ag", "relative_intensity": null, "raman_active": true, "kinetic_energy": "Bi 96%"}, {"frequency_cm-1": 67, "symmetry": "Au", "relative_intensity": 3, "raman_active": false, "kinetic_energy": "Bi 86%"}, {"frequency_cm-1": 74, "symmetry": "Ag", "relative_intensity": null, "raman_active": true, "kinetic_energy": "Bi 90%"}, {"frequency_cm-1": 91, "symmetry": "Ag", "relative_intensity": null, "raman_active": true, "kinetic_energy": "Bi 86%"}, {"frequency_cm-1": 94, "symmetry": "Ag", "relative_intensity": null, "raman_active": true, "kinetic_energy": "Bi 89%"}, {"frequency_cm-1": 100, "symmetry": "Au", "relative_intensity": 23, "raman_active": false, "kinetic_energy": "Bi 60%, O 34%"}, {"frequency_cm-1": 107, "symmetry": "Au", "relative_intensity": 5, "raman_active": false, "kinetic_energy": "O 60%, Bi 22%, Nb 18%"}, {"frequency_cm-1": 108, "symmetry": "Ag", "relative_intensity": null, "raman_active": true, "kinetic_energy": "Bi 97%"}, {"frequency_cm-1": 109, "symmetry": "Au", "relative_intensity": 45, "raman_active": false, "kinetic_energy": "O 60%, Bi 23%, Nb 18%"}, {"frequency_cm-1": 117, "symmetry": "Au", "relative_intensity": 20, "raman_active": false, "kinetic_energy": "Bi 64%, O 29%"}, {"frequency_cm-1": 118, "symmetry": "Au", "relative_intensity": 33, "raman_active": false, "kinetic_energy": "Bi 47%, O 40%"}, {"frequency_cm-1": 131, "symmetry": "Ag", "relative_intensity": null, "raman_active": true, "kinetic_energy": "Bi 83%, O 17%"}, {"frequency_cm-1": 135, "symmetry": "Au", "relative_intensity": 55, "raman_active": false, "kinetic_energy": "O 56%, Bi 32%"}, {"frequency_cm-1": 140, "symmetry": "Ag", "relative_intensity": null, "raman_active": true, "kinetic_energy": "Bi 82%, O 18%"}, {"frequency_cm-1": 148, "symmetry": "Ag", "relative_intensity": null, "raman_active": true, "kinetic_energy": "Bi 51%, O 49%"}, {"frequency_cm-1": 153, "symmetry": "Au", "relative_intensity": 13, "raman_active": false, "kinetic_energy": "O 70%, Bi 22%"}, {"frequency_cm-1": 154, "symmetry": "Ag", "relative_intensity": null, "raman_active": true, "kinetic_energy": "O 52%, Bi 48%"}, {"frequency_cm-1": 173, "symmetry": "Ag", "relative_intensity": null, "raman_active": true, "kinetic_energy": "O 56%, Bi 44%"}, {"frequency_cm-1": 189, "symmetry": "Au", "relative_intensity": 21, "raman_active": false, "kinetic_energy": "O 84%"}, {"frequency_cm-1": 196, "symmetry": "Au", "relative_intensity": 11, "raman_active": false, "kinetic_energy": "O 90%"}, {"frequency_cm-1": 214, "symmetry": "Ag", "relative_intensity": null, "raman_active": true, "kinetic_energy": "O 95%"}, {"frequency_cm-1": 216, "symmetry": "Au", "relative_intensity": 26, "raman_active": false, "kinetic_energy": "O 66%, Nb 28%"}, {"frequency_cm-1": 228, "symmetry": "Ag", "relative_intensity": null, "raman_active": true, "kinetic_energy": "O 95%"}, {"frequency_cm-1": 244, "symmetry": "Ag", "relative_intensity": null, "raman_active": true, "kinetic_energy": "O 95%"}, {"frequency_cm-1": 244, "symmetry": "Au", "relative_intensity": 7, "raman_active": false, "kinetic_energy": "Nb 47%, O 40%"}, {"frequency_cm-1": 254, "symmetry": "Ag", "relative_intensity": null, "raman_active": true, "kinetic_energy": "O 97%"}, {"frequency_cm-1": 258, "symmetry": "Au", "relative_intensity": 12, "raman_active": false, "kinetic_energy": "O 72%, Nb 25%"}, {"frequency_cm-1": 268, "symmetry": "Au", "relative_intensity": 8, "raman_active": false, "kinetic_energy": "O 57%, Nb 37%"}, {"frequency_cm-1": 283, "symmetry": "Au", "relative_intensity": 4, "raman_active": false, "kinetic_energy": "O 47%, Nb 45%"}, {"frequency_cm-1": 287, "symmetry": "Ag", "relative_intensity": null, "raman_active": true, "kinetic_energy": "O 96%"}, {"frequency_cm-1": 288, "symmetry": "Au", "relative_intensity": 32, "raman_active": false, "kinetic_energy": "O 53%, Nb 39%"}, {"frequency_cm-1": 301, "symmetry": "Au", "relative_intensity": 15, "raman_active": false, "kinetic_energy": "O 86%"}, {"frequency_cm-1": 302, "symmetry": "Ag", "relative_intensity": null, "raman_active": true, "kinetic_energy": "O 95%"}, {"frequency_cm-1": 323, "symmetry": "Au", "relative_intensity": 17, "raman_active": false, "kinetic_energy": "O 62%, Nb 36%"}, {"frequency_cm-1": 328, "symmetry": "Au", "relative_intensity": 65, "raman_active": false, "kinetic_energy": "Nb 47%, O 47%"}, {"frequency_cm-1": 340, "symmetry": "Ag", "relative_intensity": null, "raman_active": true, "kinetic_energy": "O 98%"}, {"frequency_cm-1": 341, "symmetry": "Au", "relative_intensity": 26, "raman_active": false, "kinetic_energy": "O 73%, Nb 19%"}, {"frequency_cm-1": 344, "symmetry": "Ag", "relative_intensity": null, "raman_active": true, "kinetic_energy": "O 99%"}, {"frequency_cm-1": 358, "symmetry": "Ag", "relative_intensity": null, "raman_active": true, "kinetic_energy": "O 99%"}, {"frequency_cm-1": 368, "symmetry": "Au", "relative_intensity": 2, "raman_active": false, "kinetic_energy": "O 92%"}, {"frequency_cm-1": 371, "symmetry": "Ag", "relative_intensity": null, "raman_active": true, "kinetic_energy": "O 98%"}, {"frequency_cm-1": 385, "symmetry": "Au", "relative_intensity": 12, "raman_active": false, "kinetic_energy": "O 96%"}, {"frequency_cm-1": 392, "symmetry": "Ag", "relative_intensity": null, "raman_active": true, "kinetic_energy": "O 99%"}, {"frequency_cm-1": 422, "symmetry": "Ag", "relative_intensity": null, "raman_active": true, "kinetic_energy": "O 99%"}, {"frequency_cm-1": 422, "symmetry": "Au", "relative_intensity": 59, "raman_active": false, "kinetic_energy": "O 91%", "motion": "stretches Nb–O"}, {"frequency_cm-1": 462, "symmetry": "Au", "relative_intensity": 7, "raman_active": false, "kinetic_energy": "O 96%"}, {"frequency_cm-1": 463, "symmetry": "Ag", "relative_intensity": null, "raman_active": true, "kinetic_energy": "O 98%"}, {"frequency_cm-1": 485, "symmetry": "Au", "relative_intensity": 3, "raman_active": false, "kinetic_energy": "O 97%", "motion": "stretches Nb–O"}, {"frequency_cm-1": 518, "symmetry": "Au", "relative_intensity": 1, "raman_active": false, "kinetic_energy": "O 98%", "motion": "stretches Nb–O"}, {"frequency_cm-1": 521, "symmetry": "Au", "relative_intensity": 16, "raman_active": false, "kinetic_energy": "O 94%"}, {"frequency_cm-1": 532, "symmetry": "Ag", "relative_intensity": null, "raman_active": true, "kinetic_energy": "O 100%", "motion": "stretches Nb–O"}, {"frequency_cm-1": 545, "symmetry": "Ag", "relative_intensity": null, "raman_active": true, "kinetic_energy": "O 100%", "motion": "stretches Nb–O"}, {"frequency_cm-1": 550, "symmetry": "Ag", "relative_intensity": null, "raman_active": true, "kinetic_energy": "O 99%"}, {"frequency_cm-1": 566, "symmetry": "Au", "relative_intensity": 54, "raman_active": false, "kinetic_energy": "O 94%", "motion": "stretches Nb–O"}, {"frequency_cm-1": 588, "symmetry": "Au", "relative_intensity": 49, "raman_active": false, "kinetic_energy": "O 97%", "motion": "stretches Nb–O"}, {"frequency_cm-1": 621, "symmetry": "Ag", "relative_intensity": null, "raman_active": true, "kinetic_energy": "O 99%", "motion": "stretches Nb–O"}, {"frequency_cm-1": 749, "symmetry": "Ag", "relative_intensity": null, "raman_active": true, "kinetic_energy": "O 99%", "motion": "stretches Nb–O"}, {"frequency_cm-1": 803, "symmetry": "Ag", "relative_intensity": null, "raman_active": true, "kinetic_energy": "O 100%", "motion": "stretches Nb–O"}]}}, "structure": {"cell": {"a": 6.657, "b": 6.966, "c": 7.64, "alpha": 73.15, "beta": 88.9, "gamma": 75.6}, "sites": [["Bi", "2i", 0.2599, 0.4884, 0.3805], ["Bi", "2i", 0.2657, 0.5389, 0.8719], ["Bi", "2i", 0.4841, 0.0148, 0.7569], ["Nb", "1a", 0, 0, 0], ["Nb", "1b", 0, 0, 0.5], ["O", "2i", 0.0924, 0.9295, 0.7684], ["O", "2i", 0.1036, 0.6978, 0.1264], ["O", "2i", 0.0972, 0.697, 0.5278], ["O", "2i", 0.2752, 0.0392, 0.4337], ["O", "2i", 0.2753, 0.0501, 0.0331], ["O", "2i", 0.4736, 0.3819, 0.689], ["O", "2i", 0.4725, 0.3343, 0.1292]], "relaxed_in": "r²SCAN", "starting_structure": "a guess, made by putting other elements into another crystal's structure, and relaxing or resizing it with learned potentials"}, "ground_state": {"method": "r²SCAN", "program": "dft", "energy_above_hull_meV_per_atom": 0, "magnetic_order": "none"}, "notes_on_the_results": {"notes": ["The mode at 79i cm⁻¹ would give the strongest line if its frequency were real. No line or strength counts as a value, since the structure is unstable.", "The Born charges, as means over directions and each element's atoms, are 4.56 for Bi, 8.33 for Nb and −3.14 for O. A line's dipole needn't follow from the mean Born charges, since their principal values run from 3.24 to 5.55 for Bi and from −5.92 to −1.48 for O.", "An imaginary frequency means that in r²SCAN the crystal would distort along that vibration. Moving the atoms along the vibration at 79i cm⁻¹ would lower the space group to P1.", "The remaining notes are on the crystal's structure and ground state.", "Without spin–orbit coupling, a wide gap in r²SCAN of an oxide of Bi is typically within about 10% of the measured edge of absorption."]}, "run_times": {"this_property": ["r²SCAN DFPT Γ-point phonons, permittivity and Born charges with their ground state (22 atoms, 36 k-points, further k-points of its own for the field's response): 92 s on 16 vCPUs (AMD EPYC)."]}}